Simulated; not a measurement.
{"series": "Wet etching by H₃O⁺ (hydrolysis), with no further water molecules: Si–OSiH₃, with OH or F on the centre", "what_changes": "the number of F groups on the centre", "about": "These values are gathered from the members' own records, and the series may have further members that aren't given here. A pair of members is compared in the methods that have both. The methods disagree on it if two put it in opposite orders, each by more than any stated margin, and it's otherwise too close to tell if one is within that margin. Signs are counted likewise. A percentage is null where the mean size is within the margin. Agreement between methods doesn't show that they're right.", "quantities": [{"quantity": "the free-energy barrier at 25 °C, in kJ/mol, as the largest rise from the separate reactants, their complex or an intermediate", "methods_and_checks": ["Each cluster is a free molecule, whose name gives the bond that breaks after a dash, or as atoms 1 and 2 of its SMILES, and one step's rate isn't a film's etch rate. The functionals' values are def2-TZVPD single points by PySCF 2.15.1, in SMD water unless another continuum is named, on B3LYP-D4's structures, which a learned potential proposed, and with B3LYP-D4's vibrations. Any CCSD(T) is Psi4 1.11's DLPNO, with MP2's correction to the basis limit and ωB97M-V's solvation. The separate reactants are the cluster alone, and the etchant with its waters, each at 1 mol/L but for water, which is pure. Every method's barrier is along the path whose top is the lowest found by ωB97M-V, though it may start from a minimum beside that path, and every method's highest free energy is on that same path, which needn't be the lowest by the other methods. These calculations missed their check against measurements. ωB97M-V's barriers are 13 kJ/mol (17%) off on average for molecules in water, and order 49 of 53 clearly different pairs rightly, but its differences are about as far off as the measured ones are large. Against films' etch rates it's 27 kJ/mol (30%) off for Si, Ge and their compounds, and 44 (54%) too low for metals' oxides. It orders only 24 of 35 clear pairs of films rightly, and wrongly makes nitride faster than silica in dilute HF, and Ge slower than Si in H₂O₂.", "The continuum alone hydrates a small ion too weakly, so with few waters the separate reactants lie too high, by tens of kJ/mol where there are none, and the levels above them are too low. The barrier can still be much higher, with so little water to carry a proton or hydrate the group that leaves.", "Water's own path also runs in such a bath, so a barrier above water's doesn't mean that this etchant slows the step."], "members": [{"member": "Si(OH)₃–OSiH₃", "note": "Associative.", "ωB97M-V": 76.2, "PBE0-D3(BJ)": 81.4, "r²SCAN-D4": 81.7, "LC-ωPBE-D3(BJ)": 78.4, "CCSD(T)": 79.7, "ωB97M-V in C-PCM": 56.5}, {"member": "Si(OH)₂F–OSiH₃", "note": "Associative.", "ωB97M-V": 82.8, "PBE0-D3(BJ)": 84.7, "r²SCAN-D4": 85.2, "LC-ωPBE-D3(BJ)": 84.7, "CCSD(T)": 87.0, "ωB97M-V in C-PCM": 69.5}, {"member": "Si(OH)F₂–OSiH₃", "note": "Associative.", "ωB97M-V": 94.6, "PBE0-D3(BJ)": 96.4, "r²SCAN-D4": 96.8, "LC-ωPBE-D3(BJ)": 98.0, "CCSD(T)": 99.2, "ωB97M-V in C-PCM": 81.3}, {"member": "SiF₃–OSiH₃", "note": "Associative. Its record lists a doubt.", "ωB97M-V": 109.9, "PBE0-D3(BJ)": 110.7, "r²SCAN-D4": 111.0, "LC-ωPBE-D3(BJ)": 113.3, "CCSD(T)": 115.1, "ωB97M-V in C-PCM": 99.5}], "agreement": {"margin": 4.0, "all methods": {"on_each_member's_sign": {"agree": 4, "disagree": 0}, "on_each_pair's_order": {"agree": 5, "disagree": 0, "too_close_to_tell": 1}}, "PBE0-D3(BJ) against ωB97M-V": {"on_each_member's_sign": {"agree": 4, "disagree": 0}, "on_each_pair's_order": {"agree": 5, "disagree": 0, "too_close_to_tell": 1}, "mean_difference": 2.43, "mean_absolute_difference_as_percent_of_the_mean_size": 2.7, "mean_absolute_difference_in_changes_between_members_as_percent_of_their_mean_size": 11.8}, "r²SCAN-D4 against ωB97M-V": {"on_each_member's_sign": {"agree": 4, "disagree": 0}, "on_each_pair's_order": {"agree": 5, "disagree": 0, "too_close_to_tell": 1}, "mean_difference": 2.8, "mean_absolute_difference_as_percent_of_the_mean_size": 3.1, "mean_absolute_difference_in_changes_between_members_as_percent_of_their_mean_size": 11.9}, "LC-ωPBE-D3(BJ) against ωB97M-V": {"on_each_member's_sign": {"agree": 4, "disagree": 0}, "on_each_pair's_order": {"agree": 6, "disagree": 0}, "mean_difference": 2.73, "mean_absolute_difference_as_percent_of_the_mean_size": 3.0, "mean_absolute_difference_in_changes_between_members_as_percent_of_their_mean_size": 5.0}, "CCSD(T) against ωB97M-V": {"on_each_member's_sign": {"agree": 4, "disagree": 0}, "on_each_pair's_order": {"agree": 6, "disagree": 0}, "mean_difference": 4.38, "mean_absolute_difference_as_percent_of_the_mean_size": 4.8, "mean_absolute_difference_in_changes_between_members_as_percent_of_their_mean_size": 4.9}, "ωB97M-V in C-PCM against ωB97M-V": {"on_each_member's_sign": {"agree": 4, "disagree": 0}, "on_each_pair's_order": {"agree": 6, "disagree": 0}, "mean_difference": -14.2, "mean_absolute_difference_as_percent_of_the_mean_size": 15.6, "mean_absolute_difference_in_changes_between_members_as_percent_of_their_mean_size": 24.7}}}, {"quantity": "the path's highest free energy above the separate reactants at 25 °C, in kJ/mol", "methods_and_checks": ["Each cluster is a free molecule, whose name gives the bond that breaks after a dash, or as atoms 1 and 2 of its SMILES, and one step's rate isn't a film's etch rate. The functionals' values are def2-TZVPD single points by PySCF 2.15.1, in SMD water unless another continuum is named, on B3LYP-D4's structures, which a learned potential proposed, and with B3LYP-D4's vibrations. Any CCSD(T) is Psi4 1.11's DLPNO, with MP2's correction to the basis limit and ωB97M-V's solvation. The separate reactants are the cluster alone, and the etchant with its waters, each at 1 mol/L but for water, which is pure. Every method's barrier is along the path whose top is the lowest found by ωB97M-V, though it may start from a minimum beside that path, and every method's highest free energy is on that same path, which needn't be the lowest by the other methods. These calculations missed their check against measurements. ωB97M-V's barriers are 13 kJ/mol (17%) off on average for molecules in water, and order 49 of 53 clearly different pairs rightly, but its differences are about as far off as the measured ones are large. Against films' etch rates it's 27 kJ/mol (30%) off for Si, Ge and their compounds, and 44 (54%) too low for metals' oxides. It orders only 24 of 35 clear pairs of films rightly, and wrongly makes nitride faster than silica in dilute HF, and Ge slower than Si in H₂O₂.", "The continuum alone hydrates a small ion too weakly, so with few waters the separate reactants lie too high, by tens of kJ/mol where there are none, and the levels above them are too low. The barrier can still be much higher, with so little water to carry a proton or hydrate the group that leaves.", "Water's own path also runs in such a bath, so a barrier above water's doesn't mean that this etchant slows the step."], "members": [{"member": "Si(OH)₃–OSiH₃", "ωB97M-V": 76.2, "PBE0-D3(BJ)": 76.5, "r²SCAN-D4": 79.7, "LC-ωPBE-D3(BJ)": 77.9, "CCSD(T)": 79.7, "ωB97M-V in C-PCM": 51.3}, {"member": "Si(OH)₂F–OSiH₃", "ωB97M-V": 82.8, "PBE0-D3(BJ)": 84.6, "r²SCAN-D4": 85.2, "LC-ωPBE-D3(BJ)": 84.7, "CCSD(T)": 87.0, "ωB97M-V in C-PCM": 69.5}, {"member": "Si(OH)F₂–OSiH₃", "ωB97M-V": 94.6, "PBE0-D3(BJ)": 96.4, "r²SCAN-D4": 96.8, "LC-ωPBE-D3(BJ)": 98.0, "CCSD(T)": 99.2, "ωB97M-V in C-PCM": 81.3}, {"member": "SiF₃–OSiH₃", "ωB97M-V": 109.9, "PBE0-D3(BJ)": 110.7, "r²SCAN-D4": 111.0, "LC-ωPBE-D3(BJ)": 113.3, "CCSD(T)": 115.1, "ωB97M-V in C-PCM": 99.5}], "agreement": {"margin": 4.0, "all methods": {"on_each_member's_sign": {"agree": 4, "disagree": 0}, "on_each_pair's_order": {"agree": 6, "disagree": 0}}, "PBE0-D3(BJ) against ωB97M-V": {"on_each_member's_sign": {"agree": 4, "disagree": 0}, "on_each_pair's_order": {"agree": 6, "disagree": 0}, "mean_difference": 1.18, "mean_absolute_difference_as_percent_of_the_mean_size": 1.3, "mean_absolute_difference_in_changes_between_members_as_percent_of_their_mean_size": 4.9}, "r²SCAN-D4 against ωB97M-V": {"on_each_member's_sign": {"agree": 4, "disagree": 0}, "on_each_pair's_order": {"agree": 6, "disagree": 0}, "mean_difference": 2.3, "mean_absolute_difference_as_percent_of_the_mean_size": 2.5, "mean_absolute_difference_in_changes_between_members_as_percent_of_their_mean_size": 6.6}, "LC-ωPBE-D3(BJ) against ωB97M-V": {"on_each_member's_sign": {"agree": 4, "disagree": 0}, "on_each_pair's_order": {"agree": 6, "disagree": 0}, "mean_difference": 2.6, "mean_absolute_difference_as_percent_of_the_mean_size": 2.9, "mean_absolute_difference_in_changes_between_members_as_percent_of_their_mean_size": 5.8}, "CCSD(T) against ωB97M-V": {"on_each_member's_sign": {"agree": 4, "disagree": 0}, "on_each_pair's_order": {"agree": 6, "disagree": 0}, "mean_difference": 4.38, "mean_absolute_difference_as_percent_of_the_mean_size": 4.8, "mean_absolute_difference_in_changes_between_members_as_percent_of_their_mean_size": 4.9}, "ωB97M-V in C-PCM against ωB97M-V": {"on_each_member's_sign": {"agree": 4, "disagree": 0}, "on_each_pair's_order": {"agree": 6, "disagree": 0}, "mean_difference": -15.5, "mean_absolute_difference_as_percent_of_the_mean_size": 17.0, "mean_absolute_difference_in_changes_between_members_as_percent_of_their_mean_size": 38.5}}}]}